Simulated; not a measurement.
{"formula": "Na4TcN3", "space_group": "Cc", "property": "effective masses", "method": {"name": "r²SCAN without spin–orbit coupling or phonons, as the bare bands' conductivity masses, averaged over each edge's carriers at 300 K", "program": "The DFT code and BoltzTraP2 26.3.1"}, "notes": ["A carrier's mass is the harmonic mean over directions.", "The distance to the next band is the least at one k-point, among the states within 0.1 eV of the edge.", "A density-of-states mass gives the effective density of states at 300 K, and can lie under the conductivity mass where a band isn't parabolic.", "Coordinates of k are in the reciprocal axes of the conventional cell.", "The remaining notes are on the crystal's structure and ground state.", "The gap in r²SCAN is typically 20 to 30% too narrow, by our tests."], "caution": "Some of these results are doubtful; see the notes after them.", "structure": {"cell": {"a": 10.833, "b": 5.971, "c": 8.816, "beta": 114.5}, "sites": [["Na", "4a", 0, 0.1394, 0], ["Na", "4a", 0.0797, 0.3053, 0.6815], ["Na", "4a", 0.1931, 0.1657, 0.4056], ["Na", "4a", 0.2778, 0.3238, 0.0725], ["Tc", "4a", 0.407, 0.1518, 0.7949], ["N", "4a", 0.055, 0.4918, 0.913], ["N", "4a", 0.2449, 0.019, 0.6888], ["N", "4a", 0.4402, 0.4202, 0.7333]], "relaxed_in": "r²SCAN", "starting_structure": "a guess, made by putting other elements into another crystal's structure, and relaxing or resizing it with learned potentials"}, "values": {"electron_mass_mₑ": 9.5, "electron_masses_by_direction_mₑ": {"at 9° from the normal to the ab plane": 7.3, "along b": 9.2, "at 9° from a": 14}, "electron_density_of_states_mass_mₑ": 8.3, "effective_density_of_conduction_states_at_300_K_per_cm3": 6e+20, "conduction_bottom_at": "Γ", "distance_to_the_next_conduction_band_eV": 0.0, "hole_mass_mₑ": 2.9, "hole_masses_by_direction_mₑ": {"along c": 1.3, "along b": 4.2, "normal to the bc plane": 44}, "hole_density_of_states_mass_mₑ": 6.8, "effective_density_of_valence_states_at_300_K_per_cm3": 4.5e+20, "valence_top_at": "zone-boundary point k = (0.5, 0.5, 0)", "distance_to_the_next_valence_band_eV": 0.46}, "ground_state": {"method": "r²SCAN", "program": "dft", "energy_above_hull_meV_per_atom": 7, "magnetic_order": "none"}, "notes_on_the_results": {"on_the_method": {"known_error": "We have no test on bands as narrow as its electrons', whose masses depend strongly on the functional, and whose real carriers often hop as small polarons, while in our tests the holes' masses of nine semiconductors were 13% off HSE06's."}}, "run_times": {"this_property": ["r²SCAN single point with band energies, 5 runs (16 atoms, 45 k-points): from 16 s (bands at 59 k-points) to 49 s (bands at 293 k-points) on 16 vCPUs, summing to 2.9 min.", "BoltzTraP2, band interpolation and Boltzmann transport (16 atoms, 6 bands, 575 irreducible k-points): 7 s on 4 vCPUs (AMD EPYC).", "Together these used 46 vCPU-minutes."]}}